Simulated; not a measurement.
{"title": "Ordered monolayers of R–PO(OH)₂ (R = octyl) on bare β-Ga₂O₃(010)", "method": "Plane-wave PAW DFT in VASP 6.6.1, at 0 K with no vibrations. rev-vdW-DF2 relaxed the structures, and r²SCAN+rVV10, optB88-vdW and BEEF-vdW are single points on those. The three vdW-DFs use VASP's recommended PAW datasets at 500 eV, and r²SCAN+rVV10 harder ones at 600 eV. The single points have real-space projectors, a dipole correction and on a metal a finer mesh of k-points than the relaxations. Smearing is Gaussian, of 0.15 eV on a metal and otherwise 0.03, and energies are extrapolated to none. At each density, rigid molecules with extended chains were packed from random starts, the learned potential PET-MAD-S with D3 relaxed and varied the best of those, and DFT relaxed the lowest few. The free molecule is the lowest of up to four conformers, with its chain extended. A second search on the potential began from the lowest arrangements of the heads and their protons that it had found with ethyl tails.", "known_errors": "This kind of calculation missed our marks against measured monolayers, each of which was compared at its measured density, or else at the one with the lowest energy per molecule. For 33 layers the change of work function was off by 0.5 to 0.6 eV (69 to 87%, by the functional), mostly too negative, which is about as poor as guessing one value. Only 8 of those were measured from a clean face, and there rev-vdW-DF2 was off by 0.4 eV (56%). The tilts of 22 were off by 23° (109%), mostly too large. The thicknesses of 13 were off by 18%, and the densities of 18 by 19%, both mostly too small. The energies are unchecked. A second, harder search of 55 random layers found a packing over 0.1 eV lower for 3 of them, by up to 0.3 eV (16%). It moved their changes of work function, which depend strongly on the packing, by about 0.14 eV (12%) on average, and by up to 1.6 eV. Finer k-points moved 16 layers' energies by at most 0.02 eV (0.3% on average). The layer is a perfect crystal with at most three molecules in its cell, on a flat face. So small a cell can space the heads unevenly, which overstates a layer's crowding. A real layer has disordered chains, domains and pinholes, and may rebuild the face, as thiolates do on Cu, Ag and Au by binding adatoms. The search started from the stated form of the head, with acidic protons free to move, so another form may be lower. No barrier to forming the layer, or to its falling apart, was calculated. The energies leave out the entropy that a gas loses on binding, and any solvent, so they don't by themselves say which density forms. ", "face": {"name": "bare β-Ga₂O₃(010)", "made": "The slab was cut from the bulk crystal, with 6 planes, of which the lowest 2 are held. Its back is bare and relaxed. It keeps the lattice constants of r²SCAN+rVV10, and was relaxed again in each layer's own cell.", "known_error": "The values are for the face as it was prepared, unless a doubt says otherwise. "}, "molecule": {"formula": "C₈H₁₉O₃P", "smiles": "OP(=O)(O)CCCCCCCC", "R": "octyl"}, "equation": "R–PO(OH)₂ → RPO₃H* + H*", "notation": "* marks what is on the face, and a negative energy is downhill from the clean face and the gas. The H* is on one of the face's anions. A tilt is from the face's normal, and the thickness runs from the clean face's highest atom to each molecule's highest, both other than H, and is averaged over the cell's molecules. The change of work function is that of the vacuum level over the face, against that under the slab. It leaves out band bending.", "layers": [{"molecules_per_nm²": 4.37, "area_per_molecule_Å²": 22.9, "molecules_in_the_cell": 3, "k_points": "2×3", "energy_of_the_equation_per_molecule_eV": {"rev-vdW-DF2": -3.78, "r²SCAN+rVV10": -4.16, "optB88-vdW": -4.21}, "energy_per_area_in_rev-vdW-DF2_eV_per_nm²": -16.5, "tilt_of_each_tail_degrees": [35, 35, 38], "thickness_Å": 10.9, "gauche_bonds_within_the_cell's_tails": 0, "each_molecule's_bonds_to_the_face_Å": ["O–Ga 1.86, O–Ga 1.86", "O–Ga 2.06, O–Ga 2.19", "O–Ga 1.94"], "packings_relaxed_with_the_potential": 476, "DFT's_other_packings_above_it_eV_per_molecule": [0.03, 0.07], "notes_on_the_results": {"doubts": ["Protons moved as it relaxed. In each cell the molecules have given 4 to the face, where by the equation they give 3. The values are of the relaxed structure."]}}, {"molecules_per_nm²": 2.91, "area_per_molecule_Å²": 34.4, "molecules_in_the_cell": 2, "k_points": "2×3", "energy_of_the_equation_per_molecule_eV": {"rev-vdW-DF2": -4.3, "r²SCAN+rVV10": -4.8, "optB88-vdW": -4.71}, "energy_per_area_in_rev-vdW-DF2_eV_per_nm²": -12.5, "tilt_of_each_tail_degrees": [55, 60], "thickness_Å": 7.8, "gauche_bonds_within_the_cell's_tails": 0, "each_molecule's_bonds_to_the_face_Å": ["O–Ga 1.90, O–Ga 2.01, O–Ga 2.17", "O–Ga 1.91, O–Ga 2.02"], "packings_relaxed_with_the_potential": 442, "DFT's_other_packings_above_it_eV_per_molecule": [0.01, 0.39], "notes_on_the_results": {"doubts": ["Protons moved as it relaxed. In each cell the molecules have given 4 to the face, where by the equation they give 2. The values are of the relaxed structure.", "One of the face's O has moved by 3.8 Å under the layer, and the values include that change of the face."]}}, {"molecules_per_nm²": 1.46, "area_per_molecule_Å²": 68.7, "molecules_in_the_cell": 1, "k_points": "2×3", "energy_of_the_equation_per_molecule_eV": {"rev-vdW-DF2": -4.99, "r²SCAN+rVV10": -5.55, "optB88-vdW": -5.43}, "energy_per_area_in_rev-vdW-DF2_eV_per_nm²": -7.3, "tilt_of_each_tail_degrees": [98], "thickness_Å": 3.9, "gauche_bonds_within_the_cell's_tails": 0, "each_molecule's_bonds_to_the_face_Å": ["O–Ga 1.84, O–Ga 1.87"], "packings_relaxed_with_the_potential": 238, "DFT's_other_packings_above_it_eV_per_molecule": [0.06, 0.18], "notes_on_the_results": {"doubts": ["Protons moved as it relaxed. In each cell the molecules have given 2 to the face, where by the equation they give 1. The values are of the relaxed structure."]}}], "between_the_densities": {"molecules_per_nm²_with_the_lowest_energy_per_molecule": {"rev-vdW-DF2": 1.46, "r²SCAN+rVV10": 1.46, "optB88-vdW": 1.46, "BEEF-vdW": 1.46}, "one_density_is_within_0.05_eV_of_the_lowest_in_every_method": true, "energy_of_each_added_molecule_eV": {"from 1.46 to 2.91 per nm²": {"rev-vdW-DF2": -3.6, "r²SCAN+rVV10": -4.0, "optB88-vdW": -4.0, "BEEF-vdW": -3.0}, "from 2.91 to 4.37 per nm²": {"rev-vdW-DF2": -2.7, "r²SCAN+rVV10": -2.9, "optB88-vdW": -3.2}}, "note": "An added molecule's energy is a small difference between two layers, which magnifies their errors several times."}, "structure_of_one_layer": {"molecules_per_nm²": 4.37, "cell_Å": [[2.884, 11.854, 0.0], [-5.797, 0.0, 0.0], [0.0, 0.0, 42.0]], "atoms_Å": ["Ga -2.88 7.38 1.37 held", "Ga -0.05 4.48 1.37 held", "Ga 1.46 10.06 1.40 held", "Ga -4.38 1.80 1.40 held", "O -1.26 7.88 1.00 held", "O -1.66 3.98 1.00 held", "O 1.37 8.22 1.04 held", "O -4.30 3.64 1.04 held", "O -4.34 0.07 1.01 held", "O 1.42 11.79 1.01 held", "Ga -1.46 0.98 2.49 held", "Ga -1.47 10.88 2.49 held", "Ga -2.79 4.06 2.47 held", "Ga -0.13 7.80 2.47 held", "O 0.07 2.01 2.72 held", "O -2.99 9.85 2.72 held", "O -2.98 2.07 2.68 held", "O 0.05 9.79 2.68 held", "O 0.10 5.85 2.57 held", "O -3.03 6.01 2.57 held", "Ga -2.93 6.95 4.19", "Ga -0.00 4.90 4.20", "Ga 1.53 9.96 4.25", "Ga -4.47 1.91 4.28", "O -1.30 7.79 4.10", "O -1.64 4.06 4.13", "O 1.29 7.97 4.14", "O -4.23 3.88 4.16", "O -4.32 -0.01 4.14", "O -1.49 0.04 4.14", "Ga -1.44 1.05 5.69", "Ga -1.48 10.82 5.69", "Ga -2.79 4.04 5.71", "Ga -0.13 7.81 5.65", "O 0.15 1.98 5.81", "O -3.08 9.89 5.75", "O -3.02 2.08 5.74", "O 0.09 9.79 5.68", "O 0.03 5.89 5.75", "O -3.01 5.95 5.72", "Ga -2.99 7.00 7.24", "Ga 0.01 4.88 7.31", "Ga 1.45 9.96 7.26", "Ga -4.38 1.90 7.35", "O -1.40 7.88 7.16", "O -1.62 4.06 7.30", "O 1.24 7.97 7.23", "O -4.23 3.88 7.33", "O -1.39 11.82 7.26", "O -1.52 0.03 7.24", "Ga -1.51 1.02 8.81", "Ga -1.43 10.83 8.82", "Ga -2.76 4.00 8.90", "Ga -0.32 7.94 8.71", "O 0.19 1.69 8.84", "O -3.00 9.90 8.67", "O -2.97 2.12 8.79", "O 0.08 9.75 8.69", "O 0.10 6.09 8.80", "O -3.00 5.97 8.81", "O 1.32 11.86 10.37", "P 0.15 11.47 11.29", "O -1.22 11.47 10.56", "O 0.48 10.07 11.92", "C 0.01 12.62 12.65", "C -1.10 12.28 13.65", "C -1.19 13.33 14.76", "C -2.32 13.05 15.75", "C -2.41 14.09 16.87", "C -3.55 13.81 17.86", "C -3.64 14.84 18.99", "C -4.79 14.57 19.95", "H 0.95 9.39 11.33", "H -0.19 13.60 12.18", "H 1.00 12.67 13.13", "H -0.93 11.28 14.09", "H -2.06 12.25 13.11", "H -1.34 14.33 14.30", "H -0.22 13.38 15.30", "H -2.18 12.05 16.19", "H -3.28 13.01 15.21", "H -1.45 14.12 17.42", "H -2.54 15.10 16.43", "H -4.51 13.79 17.31", "H -3.42 12.80 18.29", "H -3.75 15.85 18.55", "H -2.69 14.86 19.54", "H -4.85 15.33 20.74", "H -4.68 13.58 20.43", "H -5.76 14.56 19.42", "O 1.64 4.32 10.38", "P 0.28 3.81 11.02", "O -0.95 4.25 10.12", "O 0.31 2.32 11.29", "C 0.16 4.76 12.55", "C -0.95 4.33 13.51", "C -1.04 5.29 14.70", "C -2.20 5.01 15.66", "C -2.26 6.02 16.80", "C -3.44 5.81 17.75", "C -3.49 6.83 18.89", "C -4.68 6.62 19.83", "H 0.44 1.86 9.83", "H 0.02 5.82 12.26", "H 1.15 4.70 13.05", "H -0.76 3.30 13.86", "H -1.92 4.31 12.98", "H -1.15 6.32 14.30", "H -0.09 5.28 15.25", "H -2.11 3.99 16.07", "H -3.15 5.03 15.10", "H -1.31 5.98 17.38", "H -2.31 7.05 16.39", "H -4.38 5.85 17.18", "H -3.39 4.79 18.18", "H -3.53 7.85 18.46", "H -2.55 6.78 19.47", "H -4.71 7.37 20.63", "H -4.64 5.62 20.30", "H -5.63 6.68 19.27", "O 1.91 8.28 10.52", "P 3.18 7.76 11.21", "O 3.01 6.27 11.71", "O 4.45 7.94 10.36", "C 3.39 8.64 12.77", "C 2.28 8.30 13.77", "C 2.08 9.37 14.84", "C 0.90 9.09 15.76", "C 0.70 10.16 16.83", "C -0.46 9.87 17.78", "C -0.64 10.94 18.86", "C -1.80 10.64 19.82", "H 2.50 5.59 11.17", "H 3.37 9.71 12.51", "H 4.40 8.44 13.18", "H 2.50 7.32 14.24", "H 1.32 8.16 13.24", "H 1.93 10.35 14.34", "H 3.01 9.48 15.44", "H 1.04 8.10 16.26", "H -0.02 8.99 15.16", "H 1.63 10.28 17.41", "H 0.53 11.14 16.34", "H -1.40 9.77 17.20", "H -0.30 8.89 18.27", "H -0.80 11.92 18.38", "H 0.30 11.04 19.44", "H -1.92 11.42 20.58", "H -1.64 9.68 20.34", "H -2.75 10.55 19.27", "H -3.36 9.37 9.46", "H -0.41 5.53 9.51", "H 1.86 6.05 9.15"]}, "run_times": ["rev-vdW-DF2 relaxation of a molecule in VASP, with the learned potential PET-MAD-S choosing the steps, 4 runs (31 atoms): 406 to 775 s each on 32 vCPUs (AMD EPYC).", "single points of a molecule in VASP, in rev-vdW-DF2, optB88-vdW, BEEF-vdW (31 atoms): 419 s on 32 vCPUs (AMD EPYC).", "single points of a molecule in VASP, in r²SCAN+rVV10 (31 atoms): 472 s on 32 vCPUs (AMD EPYC).", "search over packings with the learned potential PET-MAD-S and D3, 21 runs (86 to 153 atoms): 675 to 2,482 s each on 32 vCPUs (AMD EPYC, Intel Xeon).", "rev-vdW-DF2 relaxation in VASP, with the learned potential PET-MAD-S choosing the steps, 13 runs (60 to 153 atoms): 527 to 1,402 s each on 32 vCPUs (AMD EPYC, Intel Xeon).", "single points in VASP, in rev-vdW-DF2, optB88-vdW, BEEF-vdW, 4 runs (60 to 153 atoms): 932 to 1,152 s each on 32 vCPUs (AMD EPYC, Intel Xeon).", "single points in VASP, in r²SCAN+rVV10, 4 runs (60 to 153 atoms): 3,861 to 5,723 s each on 32 vCPUs (AMD EPYC, Intel Xeon).", "single points in VASP, in rev-vdW-DF2, with spin, 3 runs (91 to 153 atoms): 652 to 1,136 s each on 32 vCPUs (AMD EPYC).", "search over packings with the learned potential PET-MAD-S and D3, 10 runs (73 to 91 atoms): 334 to 764 s each on 16 vCPUs (AMD EPYC, Intel Xeon)."]}